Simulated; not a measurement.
{"reaction": "Co(CH2CHCH2)(CO)3 + SiH2Cl2 → CoH(CO)3 + SiHCl2CH2CHCH2", "what": "Exchange of ligands in the gas: CH2CHCH2 on Co changes places with H on the Si of SiH2Cl2.", "abbreviations": {"CH2CHCH2": "allyl"}, "about": "One reaction of two uncharged molecules in the gas. The first is a precursor for atomic layer or chemical vapour deposition, a fragment of one or the product of its earlier exchanges, and the other a co-reactant, etchant, by-product or radical that it may meet. Such reactions run where doses overlap, and are only analogues of those on a surface. The reaction was listed by rule, so the same pair may react faster in another way, and its molecules may never have been made. Each is taken as a monomer, though some, such as BH3 and many of Al's, dimerise. Formulas show which atoms are joined, and no multiple bonds.", "method": {"program": "PySCF 2.15.1, in Gaussian basis sets with density fitting. Elements beyond Kr have scalar-relativistic core potentials, and lighter ones no relativity.", "search": "The learned potential OrbMol-v2 searched each molecule's shapes, conformers and spins. It sought the path from random guesses with the bonds half made, and by drawing the free molecules together, and followed each saddle down on both sides. Isomers of one complex are taken to interconvert freely.", "structures": "The lowest few forms of each molecule and the lowest path's saddles were relaxed in ωB97X-D3(BJ), in def2-TZVP with def2-SVP on C and H. So were that path's intermediates, and the reactants' complex and the deepest one where the potential binds them by over 34 kJ/mol, in one whole spin. That functional also gave the harmonic vibrations (by finite differences), the dipoles, the Mayer bond orders and the Hirshfeld charges, whose free atoms are spherical, spin-restricted Hartree–Fock ones.", "energies": "Single points on those structures in def2-TZVPD, with no counterpoise correction. ωB97M-V is the main method, and each molecule has the spin that is lowest in it. Open shells are unrestricted, and so is a singlet saddle, pair's complex or molecule with a partly filled d shell, where ωB97X-D3(BJ) finds that lower. Those states were tested for stability only in that functional, from which the others start. The d⁰ molecules of Cr, Ru and Os were tested too, unless a doubt says otherwise, but are taken as open shells only where all four functionals prefer that by 8 kJ/mol or more, since exact exchange favours it. Other singlet molecules are restricted and untested. r²SCAN has no exact exchange, and usually puts barriers too low. Spin–orbit coupling is left out, but for the levels of free O, OH and halogen atoms, which are from separate first-order PBE0 runs in our DFT code.", "CCSD(T)": "On restricted Hartree–Fock orbitals with a frozen core, in def2-TZVPP, plus MP2's change on going to def2-QZVPP. It isn't extrapolated to a complete basis. Transition metals' outer s and p shells, and the d shells of Ga to Br and In to I, are correlated in these valence bases with no counterpoise correction, which overbinds their saddles and complexes (by up to 26 kJ/mol, or 39%, in a few tests in MP2).", "thermal_terms": "Ideal gases at 1 bar, of rigid rotors with unscaled harmonic vibrations, each in one conformer. The entropy of modes under about 100 cm⁻¹ is damped by Grimme's formula. All the methods share these terms.", "rates": "Transition-state theory from the free reactants over each saddle, with Eckart's tunnelling. That is in series with their meeting, as hard spheres 5 Å across, and with the products' parting, by detailed balance with such a meeting (or for a single product, with its falling apart at kT/h). They're forward rates, in the limit of high pressure, with any complex in a steady state. An error of 10 kJ/mol changes one eightfold at 300 °C. The shared entropies' error can be tenfold too, and isn't in the spread."}, "known_errors": ["Against measurements on small molecules, ωB97M-V missed three of our five marks. Its reaction enthalpies are off by 7 kJ/mol on average (8%) in 27 cases with no transition metal, which passed, and by 20 (24%) in 14 with one, which missed. Its 16 rates of abstraction are off threefold on average, which passed. Its 12 other rates are off twentyfold, and their changes between like cases by 106%, which missed. The worst are its only two of transition metals: Ti(NMe2)4 with NH3 is ten million times too slow, for no known reason, and Fe(CO)4 with H2, which changes spin, 20,000 times too fast. Its 20 activation energies are off by 7 kJ/mol (42%), which missed. In that order CCSD(T), which lacks that Ti case, is off by 6%, 16%, elevenfold, eightfold and 21%. Four more cases have no calculated rate. Nearly all the rates are of silanes and germanes, and none is of Mo, W, Ru, Rh or Ir, nor of an exchange between centres, a silylation, an addition to an oxo or a transfer of O.", "In 47 random cases with a rate, most of them small, a separate search from other random starts gave one over ten times higher in 1 (2%), by 300,000 times, and over ten times lower in 2.", "DFT refines only the potential's lowest saddle for a stage, unless that fails. "], "molecules": {"Co(CH2CHCH2)(CO)3": {"spin": "singlet", "reacting_bonds": ["Co–C 1.99 Å, order 0.48; summed over that group's 3 donor atoms, 1.93"], "charges_e": ["Co -0.02"], "dipole_D": 1.75, "symmetry_number": 1}, "SiH2Cl2": {"spin": "singlet", "reacting_bonds": ["Si–H 1.47 Å, order 0.94"], "charges_e": ["Si +0.35"], "dipole_D": 1.23, "symmetry_number": 2}, "CoH(CO)3": {"spin": "singlet", "reacting_bonds": ["Co–H 1.50 Å, order 0.70"], "charges_e": ["Co -0.07"], "dipole_D": 0.45, "symmetry_number": 2}, "SiHCl2CH2CHCH2": {"spin": "singlet", "reacting_bonds": ["Si–C 1.86 Å, order 1.08"], "charges_e": ["Si +0.36"], "dipole_D": 1.85, "symmetry_number": 1}}, "reaction_enthalpy_at_298_K_kJ_mol": {"ωB97M-V": 46.5, "PW6B95-D3(BJ)": 46.9, "PBE0-D3(BJ)": 48.7, "r²SCAN-D4": 79.6, "CCSD(T)": 85.7, "range": "39.2 kJ/mol, 64% of their mean size", "signs": "agree"}, "of_which_zero_point_kJ_mol": -6.9, "reaction_entropy_at_298_K_J_mol_K": 35.5, "ωB97M-V_reaction_free_energy_at_1_bar_kJ_mol": {"100 °C": 33.5, "200 °C": 30.2, "300 °C": 27.0, "400 °C": 23.7}, "paths": [{"whole_spin": "singlet", "tries": 128, "path": "The lowest found. A lower one may exist.", "stages": [{"imaginary_mode_cm-1": "205i", "enthalpy_over_the_free_reactants_at_298_K_kJ_mol": {"ωB97M-V": 95.8, "PW6B95-D3(BJ)": 102.2, "PBE0-D3(BJ)": 97.7, "r²SCAN-D4": 111.3, "range": "15.5 kJ/mol, 15% of their mean size", "signs": "agree"}, "of_which_zero_point_kJ_mol": 1.2, "entropy_at_298_K_J_mol_K": -176.1, "parting": ["Co–C 2.19 Å, order 0.40", "Si–H 2.65 Å, order 0.03"], "forming": ["Co–H 1.46 Å, order 0.76", "Si–C 2.08 Å, order 0.67"], "other_bonds_between_the_two": ["Co–Si 2.35 Å, order 0.56"], "charge_on_the_first_reactants_atoms_e": 0.13, "structure_Å": "Co 0.00 0.00 0.00; C 2.03 3.88 -0.90; H 1.85 4.93 -0.68; H 2.75 3.64 -1.70; C 1.41 2.91 -0.22; H 0.69 3.18 0.56; C 1.59 1.44 -0.44; H 2.45 1.22 -1.08; H 1.82 0.97 0.53; C 0.95 -1.49 -0.51; O 1.53 -2.42 -0.80; C -1.59 -0.49 -0.61; O -2.64 -0.80 -0.92; C 0.05 -0.22 1.82; O -0.07 -0.33 2.95; Cl -1.46 2.34 -2.09; Si 0.26 1.19 -2.01; H -0.82 1.14 0.40; H 1.17 2.00 -2.84; Cl 0.07 -0.42 -3.35"}], "lowest_complexes_found": [{"what": "the products' complex", "enthalpy_over_the_free_reactants_at_298_K_kJ_mol": {"ωB97M-V": -44.6, "PW6B95-D3(BJ)": -31.8, "PBE0-D3(BJ)": -44.1, "r²SCAN-D4": -36.7, "range": "12.8 kJ/mol, 33% of their mean size", "signs": "agree"}, "entropy_at_298_K_J_mol_K": -182.7, "parting": ["Co–C 2.06 Å, order 0.62; summed over that group's 3 donor atoms, 1.21", "Si–H 4.60 Å, order 0.00"], "forming": ["Co–H 1.47 Å, order 0.76", "Si–C 1.86 Å, order 1.09"], "charge_on_the_first_reactants_atoms_e": -0.04}]}], "rates": {"°C": [100, 200, 300, 400], "log10_rate_constant_cm3_per_molecule_and_s": {"ωB97M-V": [-29.1, -26.1, -24.2, -22.8], "PW6B95-D3(BJ)": [-30.0, -26.8, -24.8, -23.3], "PBE0-D3(BJ)": [-29.3, -26.3, -24.3, -22.9], "r²SCAN-D4": [-31.3, -27.8, -25.6, -24.0], "range": [2.2, 1.7, 1.4, 1.2]}, "ωB97M-V_log10_chance_per_collision": [-19.5, -16.6, -14.7, -13.3], "ωB97M-V_limited_at_300_°C_by": "a saddle", "ωB97M-V_tunnelling_factor_at_the_highest_saddle": [1.0, 1.0, 1.0, 1.0]}, "doubts": ["Some of these results are doubtful; see the notes after them."], "notes_on_the_results": {"doubts": ["CCSD(T) is unsure for Co(CH2CHCH2)(CO)3, whose T1 diagnostic is 0.052.", "CCSD(T) is unsure for CoH(CO)3, whose T1 diagnostic is 0.051.", "On the potential the singlet saddle's descent towards the reactants stops in a strained form, about 38 kJ/mol over them. The way between the two wasn't sought, so the barrier may be higher."]}, "run_times": ["search over shapes, conformers and spins, with the learned potential OrbMol-v2, 4 runs (5 to 15 atoms): 13 to 78 s each on 4 vCPUs (AMD EPYC, Intel Xeon).", "ωB97X-D3(BJ) relaxations and vibrations, and single points in four functionals, in PySCF, 2 runs (12 to 15 atoms): 404 to 2,497 s each on 8 vCPUs (AMD EPYC).", "ωB97X-D3(BJ) relaxations and vibrations, and single points in four functionals, in PySCF (5 atoms): 66 s on 4 vCPUs (AMD EPYC).", "ωB97X-D3(BJ) relaxations and vibrations, and single points in four functionals, in PySCF (8 atoms): 3,042 s on 16 vCPUs (AMD EPYC).", "search for a reaction's path, with the learned potential OrbMol-v2, 2 runs (20 atoms): 747 to 1,063 s each on 16 vCPUs (AMD EPYC).", "ωB97X-D3(BJ) saddle search and vibrations, and single points in four functionals, in PySCF (20 atoms): 3,075 s on 16 vCPUs (AMD EPYC).", "ωB97X-D3(BJ) relaxation of a complex, its vibrations, and single points in four functionals, in PySCF (20 atoms): 2,936 s on 16 vCPUs (AMD EPYC).", "CCSD(T) in a triple-zeta basis, and MP2 in that and a quadruple-zeta one, in PySCF (15 atoms): 4,518 s on 32 vCPUs (AMD EPYC).", "CCSD(T) in a triple-zeta basis, and MP2 in that and a quadruple-zeta one, in PySCF (5 atoms): 63 s on 4 vCPUs (AMD EPYC).", "CCSD(T) in a triple-zeta basis, and MP2 in that and a quadruple-zeta one, in PySCF, 2 runs (8 to 12 atoms): 608 to 738 s each on 16 vCPUs (AMD EPYC)."]}